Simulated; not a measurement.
{"step": "CH2C(OH)CHCO* → CH2C(O)CHCO* + H*", "face": "Rh(100)", "method": "r²SCAN+rVV10 single points in two plane-wave PAW programs, our DFT code and VASP 6.6.1 (at 600 eV, mostly on its GW or hard potentials, with real-space projectors and from a rough start in RPBE), on a saddle and the minima on its two sides, as rev-vdW-DF2 made them from a learned potential's path. They share the slab of 80 atoms, the k-mesh and the smearing. Both values are without spin, so that they can be compared. rev-vdW-DF2 found no moment at the saddle, though r²SCAN may have a lower, magnetic state. The minima needn't be the lowest states of the reactants and products, and a star marks what is adsorbed. This tests the programs, and says nothing of the functional's own error.", "bonded": {"before": "C to 1 Rh (×3); O to 1 Rh; C to 2 Rh; O to 2 Rh", "top": "C to 1 Rh (×3); O to 1 Rh; H to 1 Rh; C to 2 Rh; O to 2 Rh", "after": "C to 1 Rh (×3); O to 2 Rh (×2); H to 2 Rh; C to 2 Rh"}, "top_above_the_minimum_before_it_eV": {"our DFT code": 0.496, "VASP": 0.496, "difference": "0.000 eV, 0.0% of their mean size"}, "top_above_the_minimum_after_it_eV": {"our DFT code": 1.154, "VASP": 1.153, "difference": "0.001 eV, 0.1% of their mean size"}, "run_times": ["r²SCAN+rVV10 single point on a slab in our DFT code, with a search for lower electronic states, 3 runs (90 atoms): 290 to 442 s each on 16 vCPUs (Intel Xeon)."]}